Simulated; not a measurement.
{"step": "cyclo[CH2CH2CH2CH2CH2CH2CH2CH2]* → cyclo[CH2CH2CH2CH2CH2CH2CH2CH]* + H*", "face": "θ-CuAl₂(101)", "method": "r²SCAN+rVV10 single points in two plane-wave PAW programs, our DFT code and VASP 6.6.1 (at 600 eV, mostly on its GW or hard potentials, with real-space projectors and from a rough start in RPBE), on a saddle and the minima on its two sides, as rev-vdW-DF2 made them from a learned potential's path. They share the slab of 72 atoms, the k-mesh and the smearing. Both values are without spin, so that they can be compared. rev-vdW-DF2 found no moment at the saddle, though r²SCAN may have a lower, magnetic state. The minima needn't be the lowest states of the reactants and products, and a star marks what is adsorbed. This tests the programs, and says nothing of the functional's own error.", "bonded": {"before": "no bond to the slab", "top": "C to 1 Al; H to 1 Al and 1 Cu", "after": "C to 1 Al; H to 1 Al and 1 Cu"}, "top_above_the_minimum_before_it_eV": {"our DFT code": 1.41, "VASP": 1.4, "difference": "0.010 eV, 0.7% of their mean size"}, "top_above_the_minimum_after_it_eV": {"our DFT code": 0.93, "VASP": 0.926, "difference": "0.004 eV, 0.4% of their mean size"}, "run_times": ["r²SCAN+rVV10 single point on a slab in our DFT code, with a search for lower electronic states, 3 runs (96 atoms): 116 to 292 s each on 16 vCPUs (AMD EPYC, Intel Xeon)."]}